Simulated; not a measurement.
{"material": "R-3 CaSnO₃(01-12) on P6₃/m Ba₄Ta₂O₉(0001)", "family": "junctions of semiconductors and insulators", "design": {"substrate": "Ba4Ta2O9", "film": "CaSnO3 R-3", "fit": 1}, "method": "One abrupt interface between two stoichiometric slabs in vacuum, at 0 K, with the film strained to the substrate. Indices are on the axes of each space group's standard setting. Each crystal was relaxed beforehand in r²SCAN+rVV10 in VASP. The learned potential PET-MAD ranked its faces and endings, and with D3 chose the arrangement, and but for magnetic metals and some other magnets set the film's thinning and inner displacements and each slab's far face, which DFT holds as they are. r²SCAN+rVV10 in our DFT code (PAW, 480 eV, dipole correction) relaxed up to 6 Å on each side of the interface, and the same atoms of each slab alone, for up to three pairs of endings. The values are those of the pair with the highest work of separation less the cost of its two cuts, which is the potential's less what the bare slabs gain in DFT. Band edges are those of the unstrained bulk crystals in HSE06, plus any spin–orbit shift from r²SCAN in VASP, lined up by the atoms' potentials in each slab's middle, and followed to the interface along any field there.", "check_against_measurements": {"summary": "The valence offsets were compared with published measurements on 103 pairs, whatever face was measured, and the conduction offsets on 40, many of them derived from measured gaps. They were 0.91 and 0.93 eV off (root mean square). Half of the valence offsets were within 0.38 eV, but 19 missed by over 1 eV, and the worst by 3.9 eV. Sorted afterwards, those with a face that is said to be made neutral by a partly filled plane, or with a warning of a field, did no better than predicting no change, and those with a gap of over 6 eV were about 1.2 eV off. The work and the dipole are unchecked. About a fifth of the library was added after this comparison: most of its magnets, ordered alloys and semimetals, every crystal of over 24 atoms, and those with Pr, Nd or a noble gas.", "properties": {"valence offset": {"bar": "missed, with a mean error in a change of 0.92 eV, against a bar of 0.35 and 1.76 for predicting no change", "least_change_taken_as_resolved": "0.95 eV"}, "conduction offset": {"bar": "missed, with a mean error in a change of 0.70 eV, against a bar of 0.35 and 1.42 for predicting no change", "least_change_taken_as_resolved": "0.95 eV"}}}, "known_limit": "Our DFT code often warns that a k-mesh, which is shifted off Γ, lacks the crystal's symmetry. For 107 bulk crystals with that warning, the HSE06 gaps were within 0.1 eV of VASP's. Its effect on the slabs is untested.", "warnings": ["Only those faces of Ba₄Ta₂O₉ that have small cells were tried, so it may have one of lower energy.", "Nothing tests how far the two crystals would react in time, or whether this interface could be grown. Other faces, endings or oxygen contents can give very different values."], "caution": "Some of these results are doubtful; see the notes after them.", "substrate": {"formula": "Ba4Ta2O9", "space_group": "P6_3/m", "lattice_lengths_A": [6.069, 6.069, 16.417], "face": "(0001)", "cells_in_the_ending": 2, "outer_planes_before_relaxing": "Ba, O₆ at 1.8 Å, Ba₂ at 2.2 Å, Ta₂ at 2.6 Å", "on_the_relaxed_bare_face": "each element's outermost atom lies at a depth of 0.0 Å for Ba, 1.3 Å for O and 2.3 Å for Ta", "hse06_gap_eV": 5.6, "r2scan_rvv10_gap_without_spin_orbit_coupling_eV": 4.56, "spin_orbit_coupling_included": true, "bare_ionisation_energy_eV": 4.29, "bare_electron_affinity_eV": -1.31}, "film": {"formula": "CaSnO3", "space_group": "R-3", "lattice_lengths_A": [5.504, 5.504, 15.254], "face": "(01-12)", "cells_in_the_ending": 1, "outer_planes_before_relaxing": "O₂, CaSn at 0.5 Å, O₂ at 1.3 Å, CaSnO at 2.2 Å", "on_the_relaxed_bare_face": "each element's outermost atom lies at a depth of 0.0 Å for O, 0.3 Å for Ca and 0.7 Å for Sn", "note": "The lattice lengths are the unstrained crystal's, and the bare levels the strained film's.", "hse06_gap_eV": 4.8, "r2scan_rvv10_gap_without_spin_orbit_coupling_eV": 3.74, "spin_orbit_coupling_included": true, "bare_ionisation_energy_eV": 6.94, "bare_electron_affinity_eV": 2.14}, "fit": "2 cells of CaSnO₃(01-12) on 2 of Ba₄Ta₂O₉(0001), with [01-1-1] along [11-20], in 63.8 Å² and 190 atoms; the film is strained by +1.2% and −4.5% in the plane and +2.3% along its normal", "values": {"valence_offset_eV": -0.66, "conduction_offset_eV": -1.46, "work_of_separation_J_per_m2": 1.03, "shortest_distance_across_A": 2.3, "interface_dipole_eV": 1.99, "alignment": "staggered (type II), with the lower conduction edge in CaSnO₃ and the higher valence edge in Ba₄Ta₂O₉"}, "standard_errors": {}, "definitions": {"valence_offset_eV": "The film's valence edge less the substrate's.", "conduction_offset_eV": "The film's conduction edge less the substrate's.", "work_of_separation_J_per_m2": "The energy to part the interface into two relaxed slabs, with the film still strained.", "shortest_distance_across_A": "The shortest distance between an atom of the substrate and one of the film.", "interface_dipole_eV": "How far joining raises the film's levels against the substrate's, from where a common vacuum level puts them."}, "search": ["the learned potential PET-MAD, with D3's dispersion, relaxed 32 placings, and has a work of separation of 1.06 J/m² for this one", "Ba₄Ta₂O₉(0001) is made neutral by a partly filled outer plane, and ends, before relaxing and in 2 cells of its face, in Ba, O₆ at 1.8 Å, Ba₂ at 2.2 Å, Ta₂ at 2.6 Å", "CaSnO₃ ends, before relaxing and in one cell of its face, in O₂, CaSn at 0.5 Å, O₂ at 1.3 Å, CaSnO at 2.2 Å"], "other_endings": [], "bonding": "shortest distance across 2.30 Å (Ca–O, the film's atom first); contacts within 1.17 times their covalent radii and 0.7 Å of both atoms' shortest: Ca–O 6.3 per nm² at 2.30–2.52 Å, O–Ba 7.8 per nm² at 2.50–2.93 Å, Ca–Ba 1.6 per nm² at 3.17 Å", "structure": {"cell_A": [[6.069, 0.0, 0.0], [0.0, 10.513, 0.0], [0.0, 0.0, 57.6]], "symbols": "Ba O O O O O O Ba Ba Ta Ta Ba O O O Ba O O O Ta Ta Ba Ba O O O O O O Ba Ba O O O O O O Ba Ba Ta Ta Ba O O O Ba O O O Ta Ta Ba Ba O O O O O O Ba Ba O O O O O O Ba Ba Ta Ta Ba O O O Ba O O O Ta Ta Ba Ba O O O O O O Ba O O Ca Sn O O Sn Ca O O O O Ca Sn O O Sn Ca O O O O Ca Sn O O Sn Ca O O O O Ca Sn O O Sn Ca O O O O Ca Sn O O Sn Ca O O O O Ca Sn O O Sn Ca O O O O Ca Sn O O Sn Ca O O O O Ca Sn O O Sn Ca O O O O Ca Sn O O Sn Ca O O O O Ca Sn O O Sn Ca O O", "substrate_atoms": 90, "positions_from_the_learned_potential_A": [[0.04, 10.47, 6.64], [4.8, 9.13, 8.12], [2.01, 10.03, 7.96], [2.61, 7.18, 8.15], [1.55, 4.03, 8.18], [4.76, 4.54, 8.21], [5.71, 1.76, 8.13], [3.03, 1.91, 8.6], [0.04, 6.81, 8.47], [3.09, 8.76, 8.96], [6.05, 3.47, 8.98], [6.07, 0.0, 10.56], [1.6, 8.31, 10.43], [3.35, 10.29, 10.46], [4.21, 7.77, 10.46], [3.04, 5.26, 10.3], [4.61, 2.93, 10.5], [0.26, 5.0, 10.46], [1.18, 2.47, 10.49], [3.03, 8.76, 11.95], [-0.0, 3.5, 11.95], [3.03, 1.75, 12.4], [-0.0, 7.01, 12.4], [2.62, 7.12, 12.8], [4.66, 9.22, 12.8], [1.82, 9.94, 12.8], [5.65, 1.86, 12.8], [1.63, 3.97, 12.8], [4.85, 4.69, 12.8], [0.0, 0.0, 14.57], [3.03, 5.26, 14.57], [3.45, 3.39, 16.35], [1.4, 1.29, 16.35], [4.25, 0.57, 16.35], [0.42, 8.65, 16.35], [4.44, 6.55, 16.35], [1.21, 5.83, 16.35], [3.03, 8.76, 16.74], [-0.0, 3.5, 16.74], [3.03, 1.75, 17.19], [-0.0, 7.01, 17.19], [0.0, 0.0, 18.68], [4.49, 2.26, 18.68], [2.74, 0.23, 18.68], [1.87, 2.76, 18.68], [3.03, 5.26, 18.68], [1.46, 7.52, 18.68], [5.78, 5.49, 18.68], [4.9, 8.02, 18.68], [3.03, 1.75, 20.16], [-0.0, 7.01, 20.16], [3.03, 8.76, 20.61], [-0.0, 3.5, 20.61], [1.4, 1.29, 21.01], [4.25, 0.57, 21.01], [3.45, 3.39, 21.01], [4.44, 6.55, 21.01], [1.21, 5.83, 21.01], [0.42, 8.65, 21.01], [0.0, 0.0, 22.78], [3.03, 5.26, 22.78], [4.66, 9.22, 24.56], [1.82, 9.94, 24.56], [2.62, 7.12, 24.56], [1.63, 3.97, 24.56], [4.85, 4.69, 24.56], [5.65, 1.86, 24.56], [3.03, 1.75, 24.95], [-0.0, 7.01, 24.95], [3.04, 8.76, 25.41], [0.02, 3.48, 25.43], [0.08, 10.49, 26.9], [1.61, 8.19, 26.86], [3.27, 10.25, 26.91], [4.26, 7.79, 26.89], [3.05, 5.28, 26.7], [4.76, 3.03, 27.06], [0.36, 4.99, 26.93], [1.22, 2.4, 26.71], [3.05, 8.71, 28.38], [0.3, 3.42, 28.38], [3.26, 1.47, 28.93], [0.06, 7.16, 29.0], [2.82, 6.98, 29.11], [4.56, 9.43, 29.29], [1.63, 9.61, 29.27], [0.07, 1.7, 29.13], [2.13, 3.73, 28.74], [5.78, 4.61, 29.77], [3.33, 4.9, 30.43], [2.46, 0.28, 50.96], [5.38, 1.38, 50.66], [1.47, 2.26, 50.69], [4.25, 5.02, 50.3], [5.9, 3.92, 49.81], [3.26, 3.31, 49.58], [4.92, 2.34, 48.84], [1.61, 10.17, 48.72], [3.9, 0.61, 48.45], [0.81, 1.75, 48.3], [4.96, 3.0, 46.89], [1.83, 4.11, 46.58], [4.06, 10.27, 46.41], [0.83, 2.37, 46.33], [2.44, 1.34, 45.59], [5.85, 0.79, 45.43], [1.4, 10.27, 44.7], [4.22, 2.35, 44.56], [0.39, 3.27, 44.43], [3.34, 4.38, 44.15], [1.43, 0.37, 42.74], [4.38, 1.49, 42.46], [0.56, 2.41, 42.32], [3.38, 5.0, 42.18], [5.0, 3.97, 41.46], [2.33, 3.42, 41.3], [3.96, 2.38, 40.57], [0.71, 10.23, 40.43], [2.95, 0.64, 40.3], [5.9, 1.76, 40.02], [3.99, 3.0, 38.6], [0.87, 4.12, 38.32], [3.11, 10.29, 38.19], [5.93, 2.37, 38.05], [1.48, 1.34, 37.32], [4.89, 0.79, 37.16], [0.44, 10.26, 36.48], [3.28, 2.38, 36.34], [5.55, 3.25, 36.09], [2.39, 4.43, 35.88], [0.37, 0.25, 34.53], [3.38, 1.48, 34.28], [5.69, 2.23, 33.91], [2.42, 5.18, 33.99], [3.99, 4.1, 33.17], [1.34, 3.59, 33.07], [2.91, 2.4, 32.57], [6.04, 0.11, 30.8], [1.59, 0.95, 32.19], [4.39, 1.97, 31.37], [2.46, 5.54, 50.96], [5.38, 6.63, 50.66], [1.47, 7.51, 50.69], [4.25, 10.28, 50.3], [5.9, 9.17, 49.81], [3.26, 8.57, 49.58], [4.92, 7.6, 48.84], [1.61, 4.91, 48.72], [3.9, 5.86, 48.45], [0.81, 7.01, 48.3], [4.96, 8.26, 46.89], [1.83, 9.37, 46.58], [4.06, 5.01, 46.41], [0.83, 7.62, 46.33], [2.44, 6.6, 45.59], [5.85, 6.04, 45.43], [1.4, 5.01, 44.7], [4.22, 7.61, 44.56], [0.39, 8.52, 44.43], [3.34, 9.64, 44.15], [1.43, 5.63, 42.74], [4.38, 6.75, 42.46], [0.56, 7.66, 42.32], [3.38, 10.26, 42.18], [5.0, 9.23, 41.46], [2.33, 8.67, 41.3], [3.96, 7.64, 40.57], [0.71, 4.98, 40.43], [2.95, 5.9, 40.3], [5.9, 7.01, 40.02], [3.99, 8.26, 38.6], [0.87, 9.37, 38.32], [3.11, 5.04, 38.19], [5.93, 7.63, 38.05], [1.48, 6.6, 37.32], [4.89, 6.04, 37.16], [0.42, 5.03, 36.41], [3.28, 7.63, 36.33], [5.49, 8.53, 36.19], [2.36, 9.61, 35.82], [0.5, 5.85, 34.51], [3.48, 6.89, 34.21], [5.69, 8.06, 33.97], [2.27, 10.28, 33.84], [3.98, 9.44, 33.03], [1.38, 8.77, 32.73], [3.09, 7.75, 32.35], [5.91, 5.16, 32.24], [1.92, 6.09, 32.12], [4.78, 7.01, 31.6]], "relaxed_positions_A": [[0.04, 10.47, 6.64], [4.8, 9.13, 8.12], [2.01, 10.03, 7.96], [2.61, 7.18, 8.15], [1.55, 4.03, 8.18], [4.76, 4.54, 8.21], [5.71, 1.76, 8.13], [3.03, 1.91, 8.6], [0.04, 6.81, 8.47], [3.09, 8.76, 8.96], [6.05, 3.47, 8.98], [6.07, 0.0, 10.56], [1.6, 8.31, 10.43], [3.35, 10.29, 10.46], [4.21, 7.77, 10.46], [3.04, 5.26, 10.3], [4.61, 2.93, 10.5], [0.26, 5.0, 10.46], [1.18, 2.47, 10.49], [3.03, 8.76, 11.95], [0.0, 3.5, 11.95], [3.03, 1.75, 12.4], [0.0, 7.01, 12.4], [2.62, 7.12, 12.8], [4.66, 9.22, 12.8], [1.82, 9.94, 12.8], [5.65, 1.86, 12.8], [1.63, 3.97, 12.8], [4.85, 4.69, 12.8], [0.0, 0.0, 14.57], [3.03, 5.26, 14.57], [3.45, 3.39, 16.35], [1.4, 1.29, 16.35], [4.25, 0.57, 16.35], [0.42, 8.65, 16.35], [4.44, 6.55, 16.35], [1.21, 5.83, 16.35], [3.03, 8.76, 16.74], [0.0, 3.5, 16.74], [3.03, 1.75, 17.19], [0.0, 7.01, 17.19], [0.0, 0.0, 18.68], [4.49, 2.26, 18.68], [2.74, 0.23, 18.68], [1.87, 2.76, 18.68], [3.03, 5.26, 18.68], [1.46, 7.52, 18.68], [5.78, 5.49, 18.68], [4.9, 8.02, 18.68], [3.03, 1.75, 20.16], [0.0, 7.01, 20.16], [3.03, 8.76, 20.61], [0.0, 3.5, 20.61], [1.4, 1.29, 21.01], [4.25, 0.57, 21.01], [3.45, 3.39, 21.01], [4.44, 6.55, 21.01], [1.21, 5.83, 21.01], [0.42, 8.65, 21.01], [0.0, 0.0, 22.78], [3.03, 5.26, 22.78], [4.66, 9.22, 24.56], [1.82, 9.94, 24.56], [2.62, 7.12, 24.56], [1.63, 3.97, 24.56], [4.85, 4.69, 24.56], [5.65, 1.86, 24.56], [3.03, 1.75, 24.95], [0.0, 7.01, 24.95], [3.04, 8.76, 25.4], [0.02, 3.48, 25.41], [0.07, 10.49, 26.87], [1.61, 8.2, 26.86], [3.27, 10.24, 26.9], [4.26, 7.78, 26.89], [3.05, 5.28, 26.69], [4.75, 3.03, 27.05], [0.35, 4.99, 26.93], [1.22, 2.4, 26.71], [3.03, 8.71, 28.37], [0.3, 3.42, 28.36], [3.24, 1.46, 28.93], [0.04, 7.17, 29.0], [2.81, 6.99, 29.13], [4.55, 9.43, 29.29], [1.62, 9.61, 29.27], [0.05, 1.71, 29.12], [2.12, 3.72, 28.73], [5.78, 4.61, 29.77], [3.33, 4.9, 30.41], [2.46, 0.28, 50.94], [5.38, 1.37, 50.65], [1.47, 2.25, 50.67], [4.25, 5.02, 50.29], [5.9, 3.91, 49.79], [3.26, 3.31, 49.56], [4.92, 2.34, 48.82], [1.61, 10.16, 48.7], [3.9, 0.6, 48.44], [0.81, 1.75, 48.28], [4.97, 3.0, 46.87], [1.83, 4.11, 46.57], [4.06, 10.26, 46.39], [0.83, 2.36, 46.31], [2.44, 1.34, 45.57], [5.85, 0.78, 45.41], [1.4, 10.26, 44.69], [4.22, 2.35, 44.55], [0.4, 3.26, 44.41], [3.35, 4.38, 44.13], [1.43, 0.37, 42.72], [4.38, 1.49, 42.44], [0.56, 2.4, 42.31], [3.38, 5.0, 42.17], [5.0, 3.97, 41.44], [2.34, 3.41, 41.28], [3.96, 2.38, 40.55], [0.71, 10.23, 40.41], [2.95, 0.64, 40.28], [5.9, 1.75, 40.0], [3.99, 3.0, 38.59], [0.87, 4.12, 38.31], [3.12, 10.29, 38.17], [5.93, 2.37, 38.03], [1.49, 1.34, 37.31], [4.89, 0.78, 37.15], [0.45, 10.26, 36.46], [3.29, 2.38, 36.32], [5.55, 3.25, 36.08], [2.39, 4.42, 35.86], [0.38, 0.25, 34.52], [3.37, 1.47, 34.26], [5.69, 2.22, 33.89], [2.42, 5.18, 33.97], [3.99, 4.1, 33.15], [1.34, 3.59, 33.06], [2.9, 2.4, 32.55], [6.03, 0.11, 30.78], [1.59, 0.94, 32.18], [4.38, 1.97, 31.35], [2.46, 5.54, 50.94], [5.38, 6.63, 50.65], [1.47, 7.51, 50.67], [4.25, 10.28, 50.29], [5.9, 9.17, 49.79], [3.26, 8.57, 49.56], [4.92, 7.59, 48.82], [1.61, 4.91, 48.7], [3.9, 5.86, 48.44], [0.81, 7.0, 48.28], [4.97, 8.26, 46.87], [1.83, 9.37, 46.57], [4.06, 5.01, 46.39], [0.83, 7.62, 46.31], [2.44, 6.59, 45.57], [5.85, 6.04, 45.41], [1.4, 5.01, 44.69], [4.22, 7.6, 44.55], [0.4, 8.52, 44.41], [3.35, 9.64, 44.13], [1.43, 5.63, 42.72], [4.38, 6.74, 42.44], [0.56, 7.66, 42.31], [3.38, 10.25, 42.17], [5.0, 9.22, 41.44], [2.34, 8.67, 41.28], [3.96, 7.64, 40.55], [0.71, 4.97, 40.41], [2.95, 5.89, 40.28], [5.9, 7.01, 40.0], [3.99, 8.25, 38.59], [0.87, 9.37, 38.31], [3.12, 5.03, 38.17], [5.93, 7.63, 38.03], [1.49, 6.59, 37.31], [4.89, 6.04, 37.15], [0.42, 5.03, 36.39], [3.28, 7.63, 36.31], [5.49, 8.53, 36.18], [2.36, 9.61, 35.8], [0.51, 5.85, 34.5], [3.48, 6.89, 34.19], [5.69, 8.05, 33.95], [2.27, 10.27, 33.82], [3.98, 9.44, 33.01], [1.39, 8.76, 32.73], [3.09, 7.75, 32.33], [5.92, 5.16, 32.22], [1.93, 6.1, 32.11], [4.78, 7.01, 31.6]], "largest_force_eV_per_A": 0.016}, "notes_on_the_results": {"warnings": ["Ba₄Ta₂O₉'s bare levels, and so the dipole, are those of its partly filled plane, and may be far from a real surface's. So may the line-up, where the crystals hardly bond.", "The joined cell has rearranged, moving an atom of Ca in CaSnO₃ by 1.4 Å, and another search could end elsewhere.", "The crystals have begun to react or mix, and the values include that. These atoms have lost at least half of their shortest bonds to their own crystal, and are bonded to the other: 1 Ca of CaSnO₃ (from O to O)."]}, "run_times": ["structure search with the learned potential PET-MAD and D3 (190 atoms): 648 s on 16 vCPUs (AMD EPYC).", "r²SCAN+rVV10 potentials and edges of a bulk crystal in our DFT code, 2 runs (10 to 30 atoms): 6 to 9 s each on 16 vCPUs (AMD EPYC).", "HSE06 band edges of a bulk crystal in our DFT code (30 atoms): 21 s on 60 vCPUs (AMD EPYC).", "HSE06 band edges of a bulk crystal in our DFT code (10 atoms): 25 s on 16 vCPUs (Intel Xeon).", "r²SCAN+rVV10 relaxation of a slab in our DFT code, 3 runs (90 to 190 atoms): 96 to 1,079 s each on 16 vCPUs (AMD EPYC).", "r²SCAN+rVV10 single point of a slab in our DFT code, 3 runs (90 to 190 atoms): 46 to 210 s each on 16 vCPUs (AMD EPYC, Intel Xeon)."]}